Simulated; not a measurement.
{"material": "R-3m Sb₂Te₃(0001) on Fdd2 PtF₄(100)", "family": "junctions of semiconductors and insulators", "design": {"substrate": "PtF4", "film": "Sb2Te3", "fit": 1}, "method": "One abrupt interface between two stoichiometric slabs in vacuum, at 0 K, with the film strained to the substrate. Indices are on the axes of each space group's standard setting. Each crystal was relaxed beforehand in r²SCAN+rVV10 in VASP. The learned potential PET-MAD ranked its faces and endings, and with D3 chose the arrangement, and but for magnetic metals and some other magnets set the film's thinning and inner displacements and each slab's far face, which DFT holds as they are. r²SCAN+rVV10 in our DFT code (PAW, 480 eV, dipole correction) relaxed up to 6 Å on each side of the interface, and the same atoms of each slab alone, for up to three pairs of endings. The values are those of the pair with the highest work of separation less the cost of its two cuts, which is the potential's less what the bare slabs gain in DFT. Band edges are those of the unstrained bulk crystals in HSE06, plus any spin–orbit shift, lined up by the atoms' potentials in each slab's middle, and followed to the interface along any field there. The spin–orbit shifts of Sb₂Te₃ are HSE06's own, on that build. They're how far the whole zone's edges move, against the mean potential, when the coupling is turned on. The spin–orbit shifts of PtF₄ are from r²SCAN in VASP.", "check_against_measurements": {"summary": "The valence offsets were compared with published measurements on 103 pairs, whatever face was measured, and the conduction offsets on 40, many of them derived from measured gaps. They were 0.91 and 0.93 eV off (root mean square). Half of the valence offsets were within 0.38 eV, but 19 missed by over 1 eV, and the worst by 3.9 eV. Sorted afterwards, those with a face that is said to be made neutral by a partly filled plane, or with a warning of a field, did no better than predicting no change, and those with a gap of over 6 eV were about 1.2 eV off. The work and the dipole are unchecked. About a fifth of the library was added after this comparison: most of its magnets, ordered alloys and semimetals, every crystal of over 24 atoms, and those with Pr, Nd or a noble gas.", "properties": {"valence offset": {"bar": "missed, with a mean error in a change of 0.92 eV, against a bar of 0.35 and 1.76 for predicting no change", "least_change_taken_as_resolved": "0.95 eV"}, "conduction offset": {"bar": "missed, with a mean error in a change of 0.70 eV, against a bar of 0.35 and 1.42 for predicting no change", "least_change_taken_as_resolved": "0.95 eV"}}}, "known_limit": "Our DFT code often warns that a k-mesh, which is shifted off Γ, lacks the crystal's symmetry. For 107 bulk crystals with that warning, the HSE06 gaps were within 0.1 eV of VASP's. Its effect on the slabs is untested.", "warnings": ["Nothing tests how far the two crystals would react in time, or whether this interface could be grown. Other faces, endings or oxygen contents can give very different values."], "caution": "Some of these results are doubtful; see the notes after them.", "substrate": {"formula": "PtF4", "space_group": "Fdd2", "lattice_lengths_A": [9.236, 9.595, 5.534], "face": "(100)", "cells_in_the_ending": 1, "outer_planes_before_relaxing": "F₂, Pt at 1.2 Å, F₄ at 2.3 Å (the cut goes through a plane of F₄, and leaves it partly filled, with F₂)", "on_the_relaxed_bare_face": "each element's outermost atom lies at a depth of 0.0 Å for F and 1.4 Å for Pt", "hse06_gap_eV": 3.3, "r2scan_rvv10_gap_without_spin_orbit_coupling_eV": 1.82, "spin_orbit_coupling_included": true, "bare_ionisation_energy_eV": 11.73, "bare_electron_affinity_eV": 8.43}, "film": {"formula": "Sb2Te3", "space_group": "R-3m", "lattice_lengths_A": [4.282, 4.282, 31.137], "face": "(0001)", "cells_in_the_ending": 1, "outer_planes_before_relaxing": "Te, Sb at 1.7 Å", "on_the_relaxed_bare_face": "each element's outermost atom lies at a depth of 0.0 Å for Te and 1.7 Å for Sb", "note": "The lattice lengths are the unstrained crystal's, and the bare levels the strained film's.", "hse06_gap_eV": null, "r2scan_rvv10_gap_without_spin_orbit_coupling_eV": 0.32, "spin_orbit_coupling_included": true, "bare_ionisation_energy_eV": null, "bare_electron_affinity_eV": null}, "fit": "7 cells of Sb₂Te₃(0001) on 4 of PtF₄(100), with [5-4-10] along [001], in 106.2 Å² and 265 atoms; the film is strained by −2.2% and −2.3% in the plane and +2.4% along its normal", "values": {"valence_offset_eV": null, "conduction_offset_eV": null, "work_of_separation_J_per_m2": 0.74, "shortest_distance_across_A": 2.65, "interface_dipole_eV": -4.95, "alignment": null}, "standard_errors": {}, "definitions": {"valence_offset_eV": "The film's valence edge less the substrate's.", "conduction_offset_eV": "The film's conduction edge less the substrate's.", "work_of_separation_J_per_m2": "The energy to part the interface into two relaxed slabs, with the film still strained.", "shortest_distance_across_A": "The shortest distance between an atom of the substrate and one of the film.", "interface_dipole_eV": "How far joining raises the film's levels against the substrate's, from where a common vacuum level puts them."}, "search": ["the learned potential PET-MAD, with D3's dispersion, relaxed 32 placings, and has a work of separation of 0.90 J/m² for this one", "PtF₄ ends, before relaxing and in one cell of its face, in F₂, Pt at 1.2 Å, F₄ at 2.3 Å (the cut goes through a plane of F₄, and leaves it partly filled, with F₂)", "Sb₂Te₃ ends, before relaxing and in one cell of its face, in Te, Sb at 1.7 Å"], "other_endings": [], "bonding": "shortest distance across 2.65 Å (Te–F, the film's atom first); contacts within 1.17 times their covalent radii and 0.7 Å of both atoms' shortest: none", "structure": {"cell_A": [[11.067, 0.0, 0.0], [5.534, 9.595, 0.0], [0.0, 0.0, 64.0]], "symbols": "F F Pt F F F F Pt F F F F Pt F F F F Pt F F F F Pt F F F F Pt F F F F Pt F F F F Pt F F F F Pt F F F F Pt F F F F Pt F F F F Pt F F F F Pt F F F F Pt F F F F Pt F F F F Pt F F F F Pt F F F F Pt F F F F Pt F F F F Pt F F F F Pt F F F F Pt F F F F Pt F F F F Pt F F F F Pt F F F F Pt F F F F Pt F F F F Pt F F F F Pt F F F F Pt F F F F Pt F F F F Pt F F Te Sb Te Sb Te Te Sb Te Sb Te Te Sb Te Sb Te Te Sb Te Sb Te Te Sb Te Sb Te Te Sb Te Sb Te Te Sb Te Sb Te Te Sb Te Sb Te Te Sb Te Sb Te Te Sb Te Sb Te Te Sb Te Sb Te Te Sb Te Sb Te Te Sb Te Sb Te Te Sb Te Sb Te Te Sb Te Sb Te Te Sb Te Sb Te Te Sb Te Sb Te Te Sb Te Sb Te Te Sb Te Sb Te Te Sb Te Sb Te Te Sb Te Sb Te", "substrate_atoms": 160, "positions_from_the_learned_potential_A": [[3.14, 0.11, 7.14], [1.68, 2.53, 7.42], [9.48, 8.76, 8.52], [11.11, 0.09, 8.22], [3.32, 0.69, 9.69], [2.1, 2.95, 9.98], [4.89, 3.02, 8.91], [3.94, 2.36, 10.54], [5.55, 1.65, 11.21], [2.78, 1.69, 12.06], [4.18, 4.07, 11.61], [6.85, 4.08, 11.98], [2.74, 0.0, 13.07], [4.01, 0.8, 14.2], [1.26, 0.81, 14.21], [5.41, 3.21, 14.23], [2.63, 3.2, 14.24], [6.89, 2.4, 15.38], [2.63, 1.6, 16.51], [5.41, 1.59, 16.52], [6.8, 3.98, 16.54], [4.01, 4.0, 16.55], [5.5, 0.0, 17.68], [1.25, 0.8, 18.82], [4.03, 0.81, 18.82], [2.65, 3.21, 18.85], [5.4, 3.2, 18.85], [4.12, 2.4, 19.99], [5.42, 1.63, 21.11], [2.76, 1.59, 21.31], [4.14, 4.03, 21.12], [6.95, 3.98, 21.84], [8.11, 9.54, 22.43], [3.75, 0.51, 23.92], [0.85, 0.76, 23.13], [4.78, 3.19, 23.65], [12.46, 2.46, 25.31], [5.34, 1.53, 24.67], [0.26, 0.07, 25.77], [4.05, 1.9, 26.04], [5.91, 4.91, 7.14], [4.45, 7.33, 7.42], [6.71, 3.96, 8.52], [13.88, 4.89, 8.22], [6.08, 5.49, 9.69], [4.86, 7.75, 9.98], [7.66, 7.82, 8.91], [6.71, 7.16, 10.54], [8.32, 6.45, 11.21], [5.54, 6.48, 12.06], [6.95, 8.86, 11.61], [9.62, 8.88, 11.98], [5.5, 4.8, 13.07], [6.78, 5.6, 14.2], [4.03, 5.61, 14.21], [8.18, 8.01, 14.23], [5.4, 8.0, 14.24], [9.65, 7.2, 15.38], [5.4, 6.39, 16.51], [8.18, 6.38, 16.52], [9.56, 8.78, 16.54], [6.78, 8.79, 16.55], [8.27, 4.8, 17.68], [4.01, 5.6, 18.82], [6.8, 5.61, 18.82], [5.41, 8.01, 18.85], [8.16, 8.0, 18.85], [6.89, 7.2, 19.99], [8.21, 6.44, 21.06], [5.55, 6.37, 21.35], [6.82, 8.85, 21.07], [9.66, 8.75, 21.67], [5.37, 4.75, 22.52], [6.44, 5.46, 24.05], [3.58, 5.52, 23.12], [7.57, 7.98, 23.55], [15.31, 7.38, 25.17], [8.25, 6.36, 24.53], [3.18, 5.03, 25.78], [7.38, 7.07, 26.11], [8.67, 0.11, 7.14], [7.21, 2.53, 7.42], [15.01, 8.76, 8.52], [5.58, 0.09, 8.22], [8.85, 0.69, 9.69], [7.63, 2.95, 9.98], [10.42, 3.02, 8.91], [9.48, 2.36, 10.54], [11.09, 1.65, 11.21], [8.31, 1.69, 12.06], [9.72, 4.07, 11.61], [12.39, 4.08, 11.98], [8.27, 0.0, 13.07], [9.55, 0.8, 14.2], [6.8, 0.81, 14.21], [10.95, 3.21, 14.23], [8.16, 3.2, 14.24], [12.42, 2.4, 15.38], [8.16, 1.6, 16.51], [10.95, 1.59, 16.52], [12.33, 3.98, 16.54], [9.55, 4.0, 16.55], [11.04, 0.0, 17.68], [6.78, 0.8, 18.82], [9.56, 0.81, 18.82], [8.18, 3.21, 18.85], [10.93, 3.2, 18.85], [9.65, 2.4, 19.99], [10.96, 1.63, 21.1], [8.31, 1.64, 21.34], [9.7, 4.03, 21.11], [12.54, 3.92, 21.89], [8.12, 0.01, 22.47], [9.19, 0.65, 24.04], [6.63, 1.19, 23.21], [10.36, 3.15, 23.56], [6.69, 2.5, 25.62], [10.92, 1.56, 24.65], [5.8, 0.01, 25.71], [9.89, 2.29, 26.11], [11.44, 4.91, 7.14], [9.98, 7.33, 7.42], [12.25, 3.96, 8.52], [8.34, 4.89, 8.22], [11.62, 5.49, 9.69], [10.4, 7.75, 9.98], [13.19, 7.82, 8.91], [12.24, 7.16, 10.54], [13.85, 6.45, 11.21], [11.08, 6.48, 12.06], [12.48, 8.86, 11.61], [15.15, 8.88, 11.98], [11.04, 4.8, 13.07], [12.31, 5.6, 14.2], [9.56, 5.61, 14.21], [13.72, 8.01, 14.23], [10.93, 8.0, 14.24], [15.19, 7.2, 15.38], [10.93, 6.39, 16.51], [13.72, 6.38, 16.52], [15.1, 8.78, 16.54], [12.31, 8.79, 16.55], [13.8, 4.8, 17.68], [9.55, 5.6, 18.82], [12.33, 5.61, 18.82], [10.95, 8.01, 18.85], [13.7, 8.0, 18.85], [12.42, 7.2, 19.99], [13.72, 6.41, 21.08], [11.11, 6.4, 21.37], [12.39, 8.87, 21.08], [15.12, 8.67, 21.73], [10.95, 4.75, 22.5], [12.01, 5.47, 24.08], [9.16, 5.56, 22.98], [13.08, 7.99, 23.48], [9.84, 7.23, 25.1], [13.75, 6.46, 24.61], [8.78, 4.8, 25.48], [12.86, 7.36, 26.05], [10.15, 6.31, 56.86], [7.78, 6.77, 55.12], [8.57, 4.49, 53.11], [6.19, 4.94, 51.09], [7.77, 6.77, 49.35], [8.57, 4.48, 46.24], [10.15, 6.31, 44.5], [7.77, 6.77, 42.48], [8.57, 4.48, 40.46], [6.19, 4.94, 38.72], [7.77, 6.77, 35.62], [8.57, 4.48, 33.87], [10.13, 6.33, 31.9], [7.76, 6.8, 29.74], [8.58, 4.44, 28.14], [9.36, 2.2, 56.86], [6.99, 2.66, 55.12], [7.78, 0.37, 53.11], [5.4, 0.83, 51.09], [6.98, 2.66, 49.35], [7.77, 0.37, 46.24], [9.36, 2.2, 44.5], [6.98, 2.66, 42.48], [7.77, 0.37, 40.46], [5.4, 0.83, 38.72], [6.98, 2.66, 35.62], [7.77, 0.37, 33.87], [9.34, 2.16, 31.95], [7.0, 2.66, 29.84], [7.77, 0.39, 28.02], [6.2, 4.94, 56.86], [3.83, 5.4, 55.12], [4.61, 3.12, 53.11], [2.24, 3.57, 51.09], [3.82, 5.4, 49.35], [4.61, 3.11, 46.24], [6.19, 4.94, 44.5], [3.82, 5.4, 42.48], [4.61, 3.11, 40.46], [2.24, 3.57, 38.72], [3.82, 5.4, 35.62], [4.61, 3.11, 33.87], [6.19, 4.95, 31.89], [3.82, 5.44, 29.85], [4.65, 3.24, 28.17], [5.41, 0.83, 56.86], [3.04, 1.29, 55.12], [9.36, 8.6, 53.11], [6.98, 9.05, 51.09], [3.03, 1.29, 49.35], [9.36, 8.6, 46.24], [5.4, 0.83, 44.5], [3.03, 1.29, 42.48], [9.36, 8.6, 40.46], [6.98, 9.05, 38.72], [3.03, 1.29, 35.62], [9.36, 8.6, 33.87], [5.42, 0.82, 31.95], [3.07, 1.29, 29.83], [9.34, 8.63, 28.0], [2.25, 3.57, 56.86], [10.94, 4.03, 55.12], [11.73, 1.74, 53.11], [9.36, 2.2, 51.09], [10.94, 4.03, 49.35], [11.73, 1.74, 46.24], [2.24, 3.57, 44.5], [10.94, 4.03, 42.48], [11.73, 1.74, 40.46], [9.36, 2.2, 38.72], [10.94, 4.03, 35.62], [11.73, 1.74, 33.87], [2.26, 3.56, 31.92], [10.94, 4.01, 29.9], [11.8, 1.76, 28.18], [6.99, 9.05, 56.86], [15.69, 9.51, 55.12], [5.4, 7.23, 53.11], [14.1, 7.68, 51.09], [15.68, 9.51, 49.35], [5.4, 7.23, 46.24], [6.98, 9.05, 44.5], [15.68, 9.51, 42.48], [5.4, 7.23, 40.46], [14.1, 7.68, 38.72], [15.68, 9.51, 35.62], [5.4, 7.23, 33.87], [7.0, 9.06, 31.89], [15.65, 9.52, 29.76], [5.34, 7.24, 28.04], [14.11, 7.68, 56.86], [11.73, 8.14, 55.12], [12.52, 5.86, 53.11], [10.15, 6.31, 51.09], [11.73, 8.14, 49.35], [12.52, 5.86, 46.24], [14.1, 7.68, 44.5], [11.73, 8.14, 42.48], [12.52, 5.86, 40.46], [10.15, 6.31, 38.72], [11.73, 8.14, 35.62], [12.52, 5.86, 33.87], [14.07, 7.72, 31.92], [11.7, 8.16, 29.72], [12.43, 5.76, 28.16]], "relaxed_positions_A": [[3.14, 0.11, 7.14], [1.68, 2.53, 7.42], [9.48, 8.76, 8.52], [11.11, 0.09, 8.22], [3.32, 0.69, 9.69], [2.1, 2.95, 9.98], [4.89, 3.02, 8.91], [3.94, 2.36, 10.54], [5.55, 1.65, 11.21], [2.78, 1.69, 12.06], [4.18, 4.07, 11.61], [6.85, 4.08, 11.98], [2.74, 0.0, 13.07], [4.01, 0.8, 14.2], [1.26, 0.81, 14.21], [5.41, 3.21, 14.23], [2.63, 3.2, 14.24], [6.89, 2.4, 15.38], [2.63, 1.6, 16.51], [5.41, 1.59, 16.52], [6.8, 3.98, 16.54], [4.01, 4.0, 16.55], [5.5, 0.0, 17.68], [1.25, 0.8, 18.82], [4.03, 0.81, 18.82], [2.65, 3.21, 18.85], [5.4, 3.2, 18.85], [4.12, 2.4, 19.99], [5.39, 1.62, 21.14], [2.75, 1.56, 21.22], [4.11, 4.01, 21.11], [6.95, 3.95, 21.81], [8.14, 9.54, 22.42], [3.86, 0.47, 23.88], [1.0, 0.94, 23.11], [4.81, 3.19, 23.7], [12.44, 2.56, 25.3], [5.4, 1.52, 24.65], [0.38, 0.08, 25.7], [4.1, 1.84, 26.01], [5.91, 4.91, 7.14], [4.45, 7.33, 7.42], [6.71, 3.96, 8.52], [13.88, 4.89, 8.22], [6.08, 5.49, 9.69], [4.86, 7.75, 9.98], [7.66, 7.82, 8.91], [6.71, 7.16, 10.54], [8.32, 6.45, 11.21], [5.54, 6.48, 12.06], [6.95, 8.86, 11.61], [9.62, 8.88, 11.98], [5.5, 4.8, 13.07], [6.78, 5.6, 14.2], [4.03, 5.61, 14.21], [8.18, 8.01, 14.23], [5.4, 8.0, 14.24], [9.65, 7.2, 15.38], [5.4, 6.39, 16.51], [8.18, 6.38, 16.52], [9.56, 8.78, 16.54], [6.78, 8.79, 16.55], [8.27, 4.8, 17.68], [4.01, 5.6, 18.82], [6.8, 5.61, 18.82], [5.41, 8.01, 18.85], [8.16, 8.0, 18.85], [6.89, 7.2, 19.99], [8.17, 6.41, 21.09], [5.54, 6.37, 21.26], [6.8, 8.82, 21.1], [9.6, 8.66, 21.63], [5.39, 4.74, 22.5], [6.52, 5.47, 24.02], [3.61, 5.48, 23.1], [7.6, 8.04, 23.65], [15.5, 7.39, 24.97], [8.27, 6.36, 24.55], [3.35, 5.09, 25.77], [7.32, 6.9, 26.12], [8.67, 0.11, 7.14], [7.21, 2.53, 7.42], [15.01, 8.76, 8.52], [5.58, 0.09, 8.22], [8.85, 0.69, 9.69], [7.63, 2.95, 9.98], [10.42, 3.02, 8.91], [9.48, 2.36, 10.54], [11.09, 1.65, 11.21], [8.31, 1.69, 12.06], [9.72, 4.07, 11.61], [12.39, 4.08, 11.98], [8.27, 0.0, 13.07], [9.55, 0.8, 14.2], [6.8, 0.81, 14.21], [10.95, 3.21, 14.23], [8.16, 3.2, 14.24], [12.42, 2.4, 15.38], [8.16, 1.6, 16.51], [10.95, 1.59, 16.52], [12.33, 3.98, 16.54], [9.55, 4.0, 16.55], [11.04, 0.0, 17.68], [6.78, 0.8, 18.82], [9.56, 0.81, 18.82], [8.18, 3.21, 18.85], [10.93, 3.2, 18.85], [9.65, 2.4, 19.99], [10.92, 1.6, 21.11], [8.29, 1.62, 21.25], [9.68, 4.0, 21.12], [12.52, 3.86, 21.95], [8.16, 0.0, 22.44], [9.3, 0.6, 24.01], [6.73, 1.21, 23.2], [10.35, 3.19, 23.6], [6.74, 2.5, 25.59], [10.95, 1.59, 24.63], [5.9, -0.05, 25.61], [9.84, 2.23, 26.05], [11.44, 4.91, 7.14], [9.98, 7.33, 7.42], [12.25, 3.96, 8.52], [8.34, 4.89, 8.22], [11.62, 5.49, 9.69], [10.4, 7.75, 9.98], [13.19, 7.82, 8.91], [12.24, 7.16, 10.54], [13.85, 6.45, 11.21], [11.08, 6.48, 12.06], [12.48, 8.86, 11.61], [15.15, 8.88, 11.98], [11.04, 4.8, 13.07], [12.31, 5.6, 14.2], [9.56, 5.61, 14.21], [13.72, 8.01, 14.23], [10.93, 8.0, 14.24], [15.19, 7.2, 15.38], [10.93, 6.39, 16.51], [13.72, 6.38, 16.52], [15.1, 8.78, 16.54], [12.31, 8.79, 16.55], [13.8, 4.8, 17.68], [9.55, 5.6, 18.82], [12.33, 5.61, 18.82], [10.95, 8.01, 18.85], [13.7, 8.0, 18.85], [12.42, 7.2, 19.99], [13.7, 6.38, 21.09], [11.11, 6.39, 21.28], [12.37, 8.84, 21.09], [15.11, 8.64, 21.66], [10.99, 4.79, 22.53], [12.11, 5.56, 24.17], [9.31, 5.79, 22.97], [13.13, 7.99, 23.48], [9.83, 7.22, 25.21], [13.87, 6.49, 24.59], [8.82, 4.74, 25.38], [13.11, 7.47, 26.05], [10.1, 6.42, 56.86], [7.73, 6.87, 55.12], [8.51, 4.59, 53.1], [6.14, 5.05, 51.09], [7.72, 6.87, 49.34], [8.51, 4.59, 46.24], [10.09, 6.42, 44.5], [7.72, 6.87, 42.48], [8.51, 4.59, 40.46], [6.14, 5.05, 38.72], [7.72, 6.87, 35.61], [8.51, 4.59, 33.87], [10.08, 6.44, 31.89], [7.72, 6.9, 29.69], [8.54, 4.53, 28.11], [9.31, 2.3, 56.86], [6.94, 2.76, 55.12], [7.72, 0.48, 53.1], [5.35, 0.93, 51.09], [6.93, 2.76, 49.34], [7.72, 0.48, 46.24], [9.3, 2.3, 44.5], [6.93, 2.76, 42.48], [7.72, 0.48, 40.46], [5.35, 0.93, 38.72], [6.93, 2.76, 35.61], [7.72, 0.48, 33.87], [9.29, 2.28, 31.94], [6.95, 2.76, 29.8], [7.74, 0.5, 27.99], [6.15, 5.05, 56.86], [3.77, 5.5, 55.12], [4.56, 3.22, 53.1], [2.19, 3.67, 51.09], [3.77, 5.5, 49.34], [4.56, 3.22, 46.24], [6.14, 5.05, 44.5], [3.77, 5.5, 42.48], [4.56, 3.22, 40.46], [2.19, 3.67, 38.72], [3.77, 5.5, 35.61], [4.56, 3.22, 33.87], [6.14, 5.06, 31.87], [3.78, 5.55, 29.82], [4.6, 3.35, 28.13], [5.36, 0.93, 56.86], [2.98, 1.39, 55.12], [9.3, 8.7, 53.1], [6.93, 9.16, 51.09], [2.98, 1.39, 49.34], [9.3, 8.7, 46.24], [5.35, 0.93, 44.5], [2.98, 1.39, 42.48], [9.3, 8.7, 40.46], [6.93, 9.16, 38.72], [2.98, 1.39, 35.61], [9.3, 8.7, 33.87], [5.37, 0.91, 31.93], [3.02, 1.39, 29.8], [9.29, 8.74, 27.97], [2.19, 3.67, 56.86], [10.89, 4.13, 55.12], [11.67, 1.85, 53.1], [9.3, 2.3, 51.09], [10.88, 4.13, 49.34], [11.67, 1.85, 46.24], [2.19, 3.67, 44.5], [10.88, 4.13, 42.48], [11.67, 1.85, 40.46], [9.3, 2.3, 38.72], [10.88, 4.13, 35.61], [11.67, 1.85, 33.87], [2.2, 3.68, 31.9], [10.89, 4.12, 29.89], [11.75, 1.87, 28.17], [6.94, 9.16, 56.86], [15.63, 9.62, 55.12], [5.35, 7.33, 53.1], [14.04, 7.79, 51.09], [15.62, 9.61, 49.34], [5.35, 7.33, 46.24], [6.93, 9.16, 44.5], [15.62, 9.61, 42.48], [5.35, 7.33, 40.46], [14.04, 7.79, 38.72], [15.62, 9.61, 35.61], [5.35, 7.33, 33.87], [6.94, 9.17, 31.87], [15.61, 9.61, 29.74], [5.29, 7.36, 28.01], [14.05, 7.79, 56.86], [11.68, 8.24, 55.12], [12.46, 5.96, 53.1], [10.09, 6.42, 51.09], [11.67, 8.24, 49.34], [12.46, 5.96, 46.24], [14.04, 7.79, 44.5], [11.67, 8.24, 42.48], [12.46, 5.96, 40.46], [10.09, 6.42, 38.72], [11.67, 8.24, 35.61], [12.46, 5.96, 33.87], [14.02, 7.82, 31.92], [11.66, 8.25, 29.66], [12.38, 5.85, 28.11]], "largest_force_eV_per_A": 0.063}, "notes_on_the_results": {"warnings": ["The slab of PtF₄ carries a field. The values are less sure for that.", "Alone, the slab of PtF₄ has states deep in its gap, as a face that isn't fully reconstructed does. Its bare levels, the dipole and the work may therefore be far from a real surface's, and so may the line-up where the crystals hardly bond.", "Over the whole zone, and with spin–orbit coupling, HSE06 leaves Sb₂Te₃ next to no gap, so it has no band edges to line up.", "The joined cell has next to no gap in r²SCAN, so the offsets depend on how the states there are filled.", "The joined cell has rearranged, moving an atom of F in PtF₄ by 3.5 Å, and another search could end elsewhere.", "Alone, the slab of PtF₄ has rearranged, moving an atom of F by 2.2 Å, much as in the joined cell. Its bare levels are that slab's, and the work is measured against it."], "why_null": "Values of hse06_gap_eV, bare_ionisation_energy_eV, bare_electron_affinity_eV, valence_offset_eV, conduction_offset_eV and alignment that aren't known to be sound are left out."}, "run_times": ["structure search with the learned potential PET-MAD and D3 (265 atoms): 945 s on 16 vCPUs (Intel Xeon).", "r²SCAN+rVV10 potentials and edges of a bulk crystal in our DFT code, 2 runs (5 to 10 atoms): 5 to 12 s each on 16 vCPUs (AMD EPYC).", "HSE06 band edges of a bulk crystal in our DFT code, 2 runs (5 to 10 atoms): 10 to 19 s each on 16 vCPUs (AMD EPYC).", "r²SCAN+rVV10 relaxation of a slab in our DFT code, 5 runs (105 to 265 atoms): 103 to 3,859 s each on 16 vCPUs (Intel Xeon).", "r²SCAN+rVV10 single point of a slab in our DFT code, 3 runs (105 to 265 atoms): 81 to 567 s each on 16 vCPUs (AMD EPYC, Intel Xeon).", "HSE06 band edges of PtF₄, at listed points and over the zone, in our DFT code (10 atoms): 30 s on 16 vCPUs (Intel Xeon).", "HSE06 band edges of Sb₂Te₃, at listed points and over the zone, in our DFT code (5 atoms): 10 s on 16 vCPUs (AMD EPYC).", "HSE06 band edges of Sb₂Te₃ over the zone, without and with spin–orbit coupling, each started from r²SCAN, in our DFT code (5 atoms): 398 s on 16 vCPUs (Intel Xeon)."]}